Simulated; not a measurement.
{"formula": "Fr2PaPo3", "space_group": "C2/m", "property": "orbital make-up of the electronic states", "method": {"name": "r²SCAN+rVV10, with Löwdin's projections of the states", "program": "our DFT code", "known_error": "In our tests on 61 crystals, our DFT code and VASP agreed within 0.05 eV on a centre and 1 point on a share nine times in ten, but another choice of orbitals often changes a share by 10 to 60% of itself, and typically moves a centre by 0.1 eV, or by 0.3 for an early metal's d and 0.7 for a metal's p."}, "notes": ["Our DFT code projects the states on free atoms' orbitals, made orthogonal by Löwdin's method, and our own script averages over energy, so counts and shares are approximate.", "A shell's centre is the mean energy of the middle 80% of its filled states, over all its element's atoms, and its marks are the means around their 10% and 90% points. Its count includes its share of the bonds, so a formally empty shell has one too.", "Energies are from the valence-band top, and states are counted down to −12 eV, or −17 for Pa 6d and Po 6p. A shell may have gaps between its marks, so its centre is a mean and needn't be a level. Weight in a distant band can pull a mark far out, and the centre too.", "In reality the 5f states of Pa are much changed by spin–orbit coupling and by correlation, which are left out, so their figures are only a rough guide.", "The shares of the highest filled and the lowest empty state are means over any states that are degenerate with them. Those within 0.3 eV can differ, since a flatter band nearby can outweigh that state.", "The rest of the states lies in shells that aren't named, such as most elements' outer s, or in no orbital, as between the atoms. Most metals' empty p shells aren't projected on, so their neighbours' counts and shares take in part of that weight.", "The d shell of Pa is wide enough to take in part of the neighbours' states, so its weight in the filled states can be too high.", "These states are calculated without spin–orbit coupling, which would split Po 6p.", "The remaining notes are on the crystal's structure and ground state.", "Nearly all the compounds of Fr and Po from which the hull is built are copies of like elements' compounds, so a missing competing phase is likelier than usual.", "Few compounds of Pa have been made, so a missing competing phase is likelier than usual.", "A partly filled 5f shell has several states in r²SCAN, and a calculation can end in one that is up to 0.1 eV per atom above the lowest, with another gap and another ranking of the magnetic orders.", "With moments on an open 5f shell, the gap in r²SCAN+rVV10 was typically one to two thirds of HSE06's in our tests, both without spin–orbit coupling, which may narrow them.", "With spin–orbit coupling a gap in r²SCAN+rVV10 is usually too narrow, so it needn't be nearer the real one than the gap without.", "r²SCAN+rVV10 can choose the wrong magnetic order, or give one to a crystal that really has none."], "caution": "The crystal's structure or ground state is in some doubt; see the notes after the results.", "structure": {"cell": {"a": 8.588, "b": 14.783, "c": 9.594, "beta": 107.42}, "sites": [["Fr", "2a", 0, 0, 0], ["Fr", "2d", 0, 0.5, 0.5], ["Fr", "4g", 0, 0.3553, 0], ["Pa", "4h", 0, 0.1689, 0.5], ["Po", "4i", 0.1784, 0, 0.6914], ["Po", "8j", 0.2359, 0.1945, 0.2973]], "relaxed_in": "r²SCAN+rVV10", "starting_structure": "a guess, made by putting other elements into another crystal's structure, with its cell estimated from like compounds, by learned potentials and a fit to DFT's volumes"}, "values": {"filled_shells": {"Pa 6d": {"electrons_per_atom": 2.4, "centre_eV": -2.8, "lower_mark_eV": -10.2, "upper_mark_eV": -1.4}, "Pa 5f": {"electrons_per_atom": 1.8, "centre_eV": -0.5, "lower_mark_eV": -1.6, "upper_mark_eV": 0.0}, "Po 6p": {"electrons_per_atom": 4.7, "centre_eV": -1.8, "lower_mark_eV": -2.9, "upper_mark_eV": -1.0}}, "shares_within_0.3_eV_of_the_valence_band_top_percent": {"Pa 5f": 97, "Po 6p": 2}, "shares_within_0.3_eV_of_the_conduction_band_bottom_percent": {"Pa 5f": 85, "Po 6p": 7, "Pa 6d": 4, "the rest": 4}, "shares_of_the_highest_filled_state_percent": {"Pa 5f": 96, "Po 6p": 4, "the rest": 1}, "shares_of_the_lowest_empty_state_percent": {"Pa 5f": 89, "Po 6p": 3, "the rest": 8}}, "ground_state": {"method": "r²SCAN+rVV10", "program": "our DFT code", "energy_above_hull_meV_per_atom": 0, "magnetic_order": "antiferromagnetic", "kind_of_order_is_decided_in_this_method": false}, "notes_on_the_results": {"notes": ["The remaining notes are on the crystal's structure and ground state.", "The ground state's moments on protactinium are the spins alone, without the orbital moments that spin–orbit coupling brings. The real moments on protactinium, and their order, may be quite different, or they may vanish.", "Its orders lie further apart than couplings of spins could put them, mostly by their fillings of the 5f orbitals, so the order is in doubt."]}, "run_times": {"this_property": ["Our DFT code, r²SCAN+rVV10 single point with density of states (12 atoms, 4×4×4 k-mesh, 384-point k-mesh for the density of states, spin-polarised): 10 min on 16 vCPUs (Intel Xeon)."]}}